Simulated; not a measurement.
{"property": "segregation of a dopant, solute or vacancy to a planar fault", "host": "SiC", "host_structure": "zinc-blende", "fault": "extrinsic stacking fault on (1 1 1)", "guest": "Si on a site of C, neutral", "series": ["Guests on sites of C at the extrinsic stacking fault on (1 1 1) in zinc-blende SiC"], "definition": "A segregation energy is that of the cell with the guest at a site, less that with it at the reference, 11.6 Å from the fault's middle. A negative one means that the fault binds the guest. The record is for this charge alone, which needn't be the stable one.", "method": "r²SCAN, with plane waves and PAW, in a fixed periodic cell of 240 sites, in which the faults lie 25 Å apart and the guest 10.7 Å from its images. The learned potential PET-MAD, which knows no charge, relaxed 24 starts, with the guest or its neighbours pushed off each site. r²SCAN relaxed every atom, from each ideal site, shaken and without symmetry. The plane waves faded out smoothly about a cutoff of 390 eV, with Gaussian smearing of 0.01 eV, and energies are taken to zero width. The k-mesh was 2×2×1, shifted off Γ. The DFT code's search for lower electronic states ran on each final structure, and included magnetic ones. HSE06 and PBEsol repeated the main sites as single points on r²SCAN's structures, at 390 and 390 eV. The structures were scaled by 1.000 for PBEsol, which brings the pure host to that functional's own volume. There is no spin–orbit coupling, and no vibration or temperature. Neighbours are listed out to 2.30 Å, or to 1.22 times the nearest one's distance if that is more.", "known_errors": "No segregation energy has been checked against a measurement. Wider or longer cells moved ten guests' energies by 0.003 eV (3%) on average, and at most by 0.019. A search with about three times the starts, and harder shakes, changed one of 32 cases drawn at random by over 0.01 eV: an interstitial H, by 0.08. None of those guests had a lone pair.", "segregation_energy_on_the_site_nearest_the_fault's_middle_eV": {"r2SCAN": -0.032, "HSE06": -0.027, "PBEsol": -0.037}, "agreement": "The methods agree on the sign. They span 0.01, or 31% of their mean size.", "sites": [{"height_ang": 0.94, "segregation_energy_eV": {"r2SCAN": -0.032, "HSE06": -0.027, "PBEsol": -0.037}, "r2SCAN": {"without_the_guest": {"stacking": "cubic", "neighbours_ang": "4 Si at 1.888", "bader_charge_e": -2.89}, "neighbours_ang": "4 Si at 2.149", "move_off_the_site_ang": 0.02, "gap_on_a_mesh_that_misses_the_band_edges_eV": 1.88}}, {"height_ang": -1.57, "segregation_energy_eV": {"r2SCAN": 0.009, "HSE06": 0.011, "PBEsol": 0.003}, "r2SCAN": {"without_the_guest": {"stacking": "hexagonal", "neighbours_ang": "3 Si at 1.885, 1 Si at 1.893", "bader_charge_e": -2.89}, "neighbours_ang": "3 Si at 2.145, 1 Si at 2.165", "move_off_the_site_ang": 0.0, "gap_on_a_mesh_that_misses_the_band_edges_eV": 1.92}}, {"height_ang": 3.47, "segregation_energy_eV": {"r2SCAN": 0.006}, "r2SCAN": {"without_the_guest": {"stacking": "hexagonal", "neighbours_ang": "3 Si at 1.885, 1 Si at 1.893", "bader_charge_e": -2.89}, "neighbours_ang": "3 Si at 2.145, 1 Si at 2.165", "move_off_the_site_ang": 0.01, "gap_on_a_mesh_that_misses_the_band_edges_eV": 1.84}}, {"height_ang": -4.1, "segregation_energy_eV": {"r2SCAN": -0.023}, "r2SCAN": {"without_the_guest": {"stacking": "cubic", "neighbours_ang": "4 Si at 1.888", "bader_charge_e": -2.89}, "neighbours_ang": "4 Si at 2.149", "move_off_the_site_ang": 0.02, "gap_on_a_mesh_that_misses_the_band_edges_eV": 1.95}}, {"height_ang": 11.01, "segregation_energy_eV": {"r2SCAN": 0.0}, "r2SCAN": {"without_the_guest": {"stacking": "cubic", "neighbours_ang": "4 Si at 1.886", "bader_charge_e": -2.89}, "neighbours_ang": "3 Si at 2.146, 1 Si at 2.152", "move_off_the_site_ang": 0.0, "gap_on_a_mesh_that_misses_the_band_edges_eV": 1.87}}, {"height_ang": -11.64, "role": "the reference", "stands_at_eV": 0.0, "r2SCAN": {"without_the_guest": {"stacking": "cubic", "neighbours_ang": "4 Si at 1.886", "bader_charge_e": -2.89}, "neighbours_ang": "3 Si at 2.146, 1 Si at 2.152", "move_off_the_site_ang": 0.0, "gap_on_a_mesh_that_misses_the_band_edges_eV": 1.89}}], "change_in_the_fault's_energy_for_each_percent_of_those_sites_mJ_per_m2": {"about": "It's an estimate for dilute guests spread at random, with no segregation. One part sums the energies on the 4 atomic planes of C nearest the fault, and is uncertain by about 0.4, from the reference alone. The other is from the fault's own stress, as each per cent changes the lattice by +0.255%, taken as alike along all axes.", "r2SCAN": 2.2, "its_parts": {"from_the_sites": -0.8, "from_the_lattice": 3.0}}, "relaxation_volume_at_the_reference_from_the_cell's_pressure_r2SCAN_ang3": 15.8, "clean_fault_r2SCAN": {"energy_mJ_per_m2": -1.5, "expansion_along_the_normal_ang": 0.015, "volume_for_each_site_ang3": 10.34}, "perfect_crystal_r2SCAN": {"space_group": "F-43m (216)", "unstrained_cell_to_which_the_indices_refer": {"a_ang": 4.356, "b_ang": 4.356, "c_ang": 4.356, "alpha": 90.0, "beta": 90.0, "gamma": 90.0}, "bulk_modulus_at_fixed_shape_and_sites_GPa": 227, "unstrained_gap_eV": 1.72}, "structures_r2SCAN": {"about": "The atoms are those nearest the guest, in Å from it, with z along the fault's normal.", "cell_ang": [[9.241, -5.336, 0.0], [0.0, 10.671, 0.0], [0.0, 0.0, 25.167]], "at_a_height_of_0.94_ang": ["Si 0.000 0.000 0.000", "Si 0.000 0.000 -2.149", "Si 1.747 1.009 0.740", "Si 0.000 -2.018 0.740", "Si -1.747 1.009 0.740", "C -1.580 -0.912 -2.565", "C 1.580 -0.912 -2.565", "C 0.000 1.824 -2.565", "C 1.578 2.731 0.020", "C 3.154 0.001 0.020", "C -1.576 -2.732 0.020", "C 1.576 -2.732 0.020", "C -3.154 0.001 0.020", "C -1.578 2.731 0.020", "Si 0.000 0.000 3.161", "C 1.580 0.912 2.611", "C 0.000 -1.825 2.611", "C -1.580 0.912 2.611"], "at_the_reference": ["Si 0.000 0.000 0.000", "Si 1.750 -1.010 0.724", "Si 0.000 2.021 0.724", "Si -1.750 -1.010 0.724", "Si 0.000 0.000 -2.152", "C -1.578 -2.731 0.004", "C 1.579 -2.731 0.004", "C -3.154 -0.001 0.004", "C -1.576 2.733 0.004", "C 1.576 2.733 0.004", "C 3.155 -0.001 0.004", "C 1.581 0.913 -2.584", "C 0.000 -1.825 -2.584", "C -1.580 0.913 -2.584", "C -1.580 -0.912 2.592", "C 1.580 -0.912 2.592", "C 0.000 1.825 2.592"]}, "run_times": ["r²SCAN relaxation of the perfect crystal, in the DFT code (2 atoms): 8 s on 8 vCPUs (AMD EPYC).", "r²SCAN relaxation of a fault, with single points of it and of the perfect crystal, in the DFT code (20 atoms): 52 s on 16 vCPUs (Intel Xeon 6975P-C).", "a search of a guest's sites and forms on the learned potential PET-MAD (240 atoms): 240 s on 16 vCPUs (AMD EPYC).", "r²SCAN runs of the wide cell without a guest, in the DFT code, 2 runs (240 atoms): 13 to 117 s each on 16 vCPUs (AMD EPYC 9755).", "r²SCAN relaxation and single point of a guest at one site, in the DFT code, 6 runs (240 atoms): 131 to 230 s each on 16 vCPUs (AMD EPYC, Intel Xeon, Intel Xeon 6975P-C).", "HSE06 single points on r²SCAN's structures, in the DFT code (240 atoms): 32 s on one H100.", "PBEsol search for the perfect crystal's volume, in the DFT code (2 atoms): 3 s on 8 vCPUs (AMD EPYC).", "PBEsol single points on r²SCAN's structures, in the DFT code, 3 runs (240 atoms): 80 to 93 s each on 16 vCPUs (AMD EPYC 9755)."]}